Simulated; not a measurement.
{"series": "Core-level shifts of S in silicon", "what_changes": "its site, its partner and the charge", "about": "These values are gathered from the members' own records, and the series may have further members that aren't given here. A pair of members is compared in the methods that have both. The methods disagree on it if two put it in opposite orders, each by more than any stated margin, and it's otherwise too close to tell if one is within that margin. Signs are counted likewise. A percentage is null where the mean size is within the margin. Agreement between methods doesn't show that they're right.", "quantities": [{"quantity": "its S 2p shift, against the line of S_Si(0) in the same crystal, in eV", "methods_and_checks": ["Each is a ΔSCF shift in VASP, with a whole core hole, on r²SCAN's structure in a cell of 216 sites, and is positive for a higher binding energy. A small v is a vacancy. This method missed its lab check: r²SCAN's shifts of hosts' atoms were a mean 56% off those measured for the same bonds at surfaces, at interfaces and in films, mostly too large at charged defects and too small at neutral ones, and its shifts of guests were 89% off. That of Si–H in silicon had the wrong sign, and no metal's line was checked. In our tests on a few gas molecules, the frozen core of this PAW file for S made S 2p shifts about 6% larger than all-electron ΔSCF's in PySCF. With one k-point, atoms that should be alike beside a deep defect in silicon can differ in their places and shifts, and the most shifted of them is the one given. "], "members": [{"member": "Al_Si–S_Si(+1)", "note": "The S has 3 Si at 2.39 Å and 1 Al at 2.49 Å. With the hole the lowest empty level lies only 0.19 eV in PBEsol above the highest filled one, at this k-point, and the far atoms feel only part of the charge that they do of a hole in the perfect crystal (71% in PBEsol). So some charge may have fallen towards that hole, or another final state may lie close by, and this shift is less sure. With the hole in the reference the far atoms feel only part of the charge that they do of a hole in the perfect crystal (66% in r²SCAN, 72% in HSE06 and 73% in PBEsol). So some charge may have fallen towards that hole, or another final state may lie close by, and this shift is less sure.", "r²SCAN": 1.02, "HSE06": 1.06, "PBEsol": 0.89}, {"member": "As_Si–S_Si(+1)", "note": "The S has 3 Si at 2.27 to 2.28 Å. With the hole in the reference the far atoms feel only part of the charge that they do of a hole in the perfect crystal (66% in r²SCAN, 72% in HSE06 and 73% in PBEsol). So some charge may have fallen towards that hole, or another final state may lie close by, and this shift is less sure.", "r²SCAN": 0.21, "HSE06": 0.25, "PBEsol": 0.18}, {"member": "Au_Si–S_Si(-1)", "note": "The S has 3 Si at 2.30 to 2.31 Å and 1 Au at 2.73 Å. With the hole the lowest empty level lies only 0.02 eV in r²SCAN above the highest filled one, at this k-point. So some charge may have fallen towards that hole, or another final state may lie close by, and this shift is less sure. With the hole in the reference the far atoms feel only part of the charge that they do of a hole in the perfect crystal (66% in r²SCAN and 72% in HSE06). So some charge may have fallen towards that hole, or another final state may lie close by, and this shift is less sure.", "r²SCAN": 0.14, "HSE06": 0.19}, {"member": "B_Si–S_Si(+1)", "note": "The S has 3 Si at 2.33 Å and 1 B at 3.00 Å. With the hole the far atoms feel only part of the charge that they do of a hole in the perfect crystal (74% in PBEsol). So some charge may have fallen towards that hole, or another final state may lie close by, and this shift is less sure. With the hole in the reference the far atoms feel only part of the charge that they do of a hole in the perfect crystal (66% in r²SCAN, 72% in HSE06 and 73% in PBEsol). So some charge may have fallen towards that hole, or another final state may lie close by, and this shift is less sure.", "r²SCAN": 0.63, "HSE06": 0.67, "PBEsol": 0.53}, {"member": "Bi_Si–S_Si(+1)", "note": "The S has 3 Si at 2.30 Å. With the hole in the reference the far atoms feel only part of the charge that they do of a hole in the perfect crystal (66% in r²SCAN, 72% in HSE06 and 73% in PBEsol). So some charge may have fallen towards that hole, or another final state may lie close by, and this shift is less sure.", "r²SCAN": 0.16, "HSE06": 0.21, "PBEsol": 0.14}, {"member": "C_Si–S_Si(0)", "note": "The S has 3 Si at 2.30 to 2.31 Å. With the hole in the reference the far atoms feel only part of the charge that they do of a hole in the perfect crystal (62% in r²SCAN, 72% in HSE06 and 60% in PBEsol). So some charge may have fallen towards that hole, or another final state may lie close by, and this shift is less sure.", "r²SCAN": 0.15, "HSE06": 0.19, "PBEsol": 0.06}, {"member": "Ga_Si–S_Si(+1)", "note": "The S has 3 Si at 2.36 Å and 1 Ga at 2.64 Å. With the hole the far atoms feel only part of the charge that they do of a hole in the perfect crystal (75% in PBEsol). So some charge may have fallen towards that hole, or another final state may lie close by, and this shift is less sure. With the hole in the reference the far atoms feel only part of the charge that they do of a hole in the perfect crystal (62% in r²SCAN, 72% in HSE06 and 60% in PBEsol). So some charge may have fallen towards that hole, or another final state may lie close by, and this shift is less sure.", "r²SCAN": 0.88, "HSE06": 0.93, "PBEsol": 0.77}, {"member": "Ge_Si–S_Si(+2)", "note": "The S has 3 Si at 2.39 to 2.40 Å and 1 Ge at 2.59 Å. With the hole the lowest empty level lies only 0.05 eV in PBEsol above the highest filled one, at this k-point, and the far atoms feel only part of the charge that they do of a hole in the perfect crystal (71% in r²SCAN and 58% in PBEsol). So some charge may have fallen towards that hole, or another final state may lie close by, and this shift is less sure. With the hole in the reference the far atoms feel only part of the charge that they do of a hole in the perfect crystal (62% in r²SCAN, 72% in HSE06 and 60% in PBEsol). So some charge may have fallen towards that hole, or another final state may lie close by, and this shift is less sure.", "r²SCAN": 1.27, "HSE06": 1.34, "PBEsol": 1.12}, {"member": "Ge_Si–S_Si(0)", "note": "The S has 3 Si at 2.36 to 2.39 Å and 1 Ge at 2.77 Å. With the hole the far atoms feel only part of the charge that they do of a hole in the perfect crystal (63% in r²SCAN, 69% in HSE06 and 62% in PBEsol). So some charge may have fallen towards that hole, or another final state may lie close by, and this shift is less sure. With the hole in the reference the far atoms feel only part of the charge that they do of a hole in the perfect crystal (62% in r²SCAN, 72% in HSE06 and 60% in PBEsol). So some charge may have fallen towards that hole, or another final state may lie close by, and this shift is less sure.", "r²SCAN": -0.09, "HSE06": -0.08, "PBEsol": -0.08}, {"member": "In_Si–S_Si(+1)", "note": "The S has 3 Si at 2.35 to 2.36 Å and 1 In at 2.73 Å. With the hole in the reference the far atoms feel only part of the charge that they do of a hole in the perfect crystal (66% in r²SCAN, 72% in HSE06 and 73% in PBEsol). So some charge may have fallen towards that hole, or another final state may lie close by, and this shift is less sure.", "r²SCAN": 0.84, "HSE06": 0.89, "PBEsol": 0.73}, {"member": "N_Si–S_Si(+1)", "note": "The S has 3 Si at 2.31 Å. With the hole in the reference the far atoms feel only part of the charge that they do of a hole in the perfect crystal (62% in r²SCAN, 72% in HSE06 and 60% in PBEsol). So some charge may have fallen towards that hole, or another final state may lie close by, and this shift is less sure.", "r²SCAN": 0.51, "HSE06": 0.54, "PBEsol": 0.41}, {"member": "Pt_Si–S_Si(+2)", "note": "The S has 3 Si at 2.35 Å and 1 Pt at 2.46 Å. With the hole in the reference the far atoms feel only part of the charge that they do of a hole in the perfect crystal (66% in r²SCAN, 72% in HSE06 and 73% in PBEsol). So some charge may have fallen towards that hole, or another final state may lie close by, and this shift is less sure.", "r²SCAN": 1.14, "HSE06": 1.22, "PBEsol": 1.03}, {"member": "Pt_Si–S_Si(-2)", "note": "The S has 2 Si at 2.10 to 2.11 Å. With the hole in the reference the far atoms feel only part of the charge that they do of a hole in the perfect crystal (66% in r²SCAN, 72% in HSE06 and 73% in PBEsol). So some charge may have fallen towards that hole, or another final state may lie close by, and this shift is less sure.", "r²SCAN": -1.83, "HSE06": -1.84, "PBEsol": -1.66}, {"member": "S_Si(+2)", "note": "The S has 4 Si at 2.43 Å. With the hole the lowest empty level lies only 0.18 eV in r²SCAN and 0.03 eV in PBEsol above the highest filled one, at this k-point, and the far atoms feel only part of the charge that they do of a hole in the perfect crystal (66% in r²SCAN and 51% in PBEsol). So some charge may have fallen towards that hole, or another final state may lie close by, and this shift is less sure. With the hole in the reference the far atoms feel only part of the charge that they do of a hole in the perfect crystal (66% in r²SCAN, 72% in HSE06 and 73% in PBEsol). So some charge may have fallen towards that hole, or another final state may lie close by, and this shift is less sure.", "r²SCAN": 1.43, "HSE06": 1.5, "PBEsol": 1.26}, {"member": "S_Si–Cl_i(+1)", "note": "The S has 6 Si at 2.30 to 2.96 Å and 1 Cl at 2.63 Å. With the hole in the reference the far atoms feel only part of the charge that they do of a hole in the perfect crystal (66% in r²SCAN, 72% in HSE06 and 73% in PBEsol). So some charge may have fallen towards that hole, or another final state may lie close by, and this shift is less sure.", "r²SCAN": 0.06, "HSE06": 0.12, "PBEsol": 0.08}, {"member": "S_Si–F_i(+1)", "note": "The S has 3 Si at 2.29 to 2.30 Å and 1 F at 2.46 Å. With the hole in the reference the far atoms feel only part of the charge that they do of a hole in the perfect crystal (62% in r²SCAN, 72% in HSE06 and 60% in PBEsol). So some charge may have fallen towards that hole, or another final state may lie close by, and this shift is less sure.", "r²SCAN": 0.14, "HSE06": 0.19, "PBEsol": 0.14}, {"member": "S_Si–H_i(+1)", "note": "The S has 3 Si at 2.33 Å. With the hole in the reference the far atoms feel only part of the charge that they do of a hole in the perfect crystal (66% in r²SCAN, 72% in HSE06 and 73% in PBEsol). So some charge may have fallen towards that hole, or another final state may lie close by, and this shift is less sure.", "r²SCAN": 0.59, "HSE06": 0.63, "PBEsol": 0.49}, {"member": "S_Si–N_i(+1)", "note": "The S has 3 Si at 2.30 to 2.33 Å. With the hole in the reference the far atoms feel only part of the charge that they do of a hole in the perfect crystal (62% in r²SCAN, 72% in HSE06 and 60% in PBEsol). So some charge may have fallen towards that hole, or another final state may lie close by, and this shift is less sure.", "r²SCAN": 0.53, "HSE06": 0.57, "PBEsol": 0.44}, {"member": "S_Si–Ni_i(+2)", "note": "The S has 1 Ni at 2.16 Å and 3 Si at 2.31 to 2.55 Å. With the hole the lowest empty level lies only 0.18 eV in r²SCAN and 0.05 eV in PBEsol above the highest filled one, at this k-point, and the far atoms feel only part of the charge that they do of a hole in the perfect crystal (71% in r²SCAN and 56% in PBEsol). So some charge may have fallen towards that hole, or another final state may lie close by, and this shift is less sure. With the hole in the reference the far atoms feel only part of the charge that they do of a hole in the perfect crystal (66% in r²SCAN, 72% in HSE06 and 60% in PBEsol). So some charge may have fallen towards that hole, or another final state may lie close by, and this shift is less sure.", "r²SCAN": 1.03, "HSE06": 1.12, "PBEsol": 0.92}, {"member": "S_Si–Ni_i(0)", "note": "The S has 1 Ni at 2.17 Å and 3 Si at 2.22 to 2.37 Å. With the hole in the reference the far atoms feel only part of the charge that they do of a hole in the perfect crystal (66% in r²SCAN, 72% in HSE06 and 60% in PBEsol). So some charge may have fallen towards that hole, or another final state may lie close by, and this shift is less sure.", "r²SCAN": -0.18, "HSE06": -0.12, "PBEsol": -0.14}, {"member": "S_Si–O_i(+2)", "note": "The S has 4 Si at 2.33 to 2.47 Å and 1 O at 2.84 Å. With the hole the lowest empty level lies only 0.09 eV in PBEsol above the highest filled one, at this k-point, and the far atoms feel only part of the charge that they do of a hole in the perfect crystal (68% in PBEsol). So some charge may have fallen towards that hole, or another final state may lie close by, and this shift is less sure. With the hole in the reference the far atoms feel only part of the charge that they do of a hole in the perfect crystal (62% in r²SCAN, 72% in HSE06 and 60% in PBEsol). So some charge may have fallen towards that hole, or another final state may lie close by, and this shift is less sure.", "r²SCAN": 1.36, "HSE06": 1.43, "PBEsol": 1.2}, {"member": "S_Si–O_i(0)", "note": "The S has 3 Si at 2.20 to 2.65 Å and 1 O at 2.65 Å. With the hole in the reference the far atoms feel only part of the charge that they do of a hole in the perfect crystal (62% in r²SCAN, 72% in HSE06 and 60% in PBEsol). So some charge may have fallen towards that hole, or another final state may lie close by, and this shift is less sure.", "r²SCAN": -0.87, "HSE06": -0.87, "PBEsol": -0.79}, {"member": "S_Si–S_Si(+2)", "note": "The S has 3 Si at 2.29 Å. With the hole in the reference the far atoms feel only part of the charge that they do of a hole in the perfect crystal (66% in r²SCAN, 72% in HSE06 and 73% in PBEsol). So some charge may have fallen towards that hole, or another final state may lie close by, and this shift is less sure.", "r²SCAN": 0.63, "HSE06": 0.67, "PBEsol": 0.55}, {"member": "S_Si–S_Si(0)", "note": "The S has 3 Si at 2.30 to 2.31 Å. With the hole in the reference the far atoms feel only part of the charge that they do of a hole in the perfect crystal (66% in r²SCAN, 72% in HSE06 and 73% in PBEsol). So some charge may have fallen towards that hole, or another final state may lie close by, and this shift is less sure.", "r²SCAN": -0.47, "HSE06": -0.48, "PBEsol": -0.43}, {"member": "S_Si–Sb_Si(+1)", "note": "The S has 3 Si at 2.29 Å. With the hole in the reference the far atoms feel only part of the charge that they do of a hole in the perfect crystal (66% in r²SCAN, 72% in HSE06 and 73% in PBEsol). So some charge may have fallen towards that hole, or another final state may lie close by, and this shift is less sure.", "r²SCAN": 0.14, "HSE06": 0.19, "PBEsol": 0.12}, {"member": "S_Si–Se_Si(+2)", "note": "The S has 3 Si at 2.28 to 2.29 Å. With the hole in the reference the far atoms feel only part of the charge that they do of a hole in the perfect crystal (66% in r²SCAN, 72% in HSE06 and 73% in PBEsol). So some charge may have fallen towards that hole, or another final state may lie close by, and this shift is less sure.", "r²SCAN": 0.56, "HSE06": 0.59, "PBEsol": 0.49}, {"member": "S_Si–Se_Si(0)", "note": "The S has 3 Si at 2.30 Å. With the hole in the reference the far atoms feel only part of the charge that they do of a hole in the perfect crystal (66% in r²SCAN, 72% in HSE06 and 73% in PBEsol). So some charge may have fallen towards that hole, or another final state may lie close by, and this shift is less sure.", "r²SCAN": -0.54, "HSE06": -0.55, "PBEsol": -0.49}, {"member": "S_Si–Sn_Si(+2)", "note": "The S has 3 Si at 2.38 to 2.39 Å and 1 Sn at 2.69 Å. With the hole the lowest empty level lies only 0.10 eV in PBEsol above the highest filled one, at this k-point, and the far atoms feel only part of the charge that they do of a hole in the perfect crystal (63% in PBEsol). So some charge may have fallen towards that hole, or another final state may lie close by, and this shift is less sure. With the hole in the reference the far atoms feel only part of the charge that they do of a hole in the perfect crystal (66% in r²SCAN, 72% in HSE06 and 73% in PBEsol). So some charge may have fallen towards that hole, or another final state may lie close by, and this shift is less sure.", "r²SCAN": 1.23, "HSE06": 1.3, "PBEsol": 1.09}, {"member": "S_Si–Sn_Si(0)", "note": "The S has 3 Si at 2.43 to 2.45 Å and 1 Sn at 2.63 Å. With the hole the far atoms feel only part of the charge that they do of a hole in the perfect crystal (66% in r²SCAN, 69% in HSE06 and 61% in PBEsol). So some charge may have fallen towards that hole, or another final state may lie close by, and this shift is less sure. With the hole in the reference the far atoms feel only part of the charge that they do of a hole in the perfect crystal (66% in r²SCAN, 72% in HSE06 and 73% in PBEsol). So some charge may have fallen towards that hole, or another final state may lie close by, and this shift is less sure.", "r²SCAN": -0.15, "HSE06": -0.15, "PBEsol": -0.12}, {"member": "S_Si–Te_Si(+2)", "note": "The S has 3 Si at 2.28 to 2.29 Å. With the hole in the reference the far atoms feel only part of the charge that they do of a hole in the perfect crystal (66% in r²SCAN, 72% in HSE06 and 73% in PBEsol). So some charge may have fallen towards that hole, or another final state may lie close by, and this shift is less sure.", "r²SCAN": 0.44, "HSE06": 0.48, "PBEsol": 0.39}, {"member": "S_Si–Te_Si(0)", "note": "The S has 3 Si at 2.31 Å. With the hole the far atoms feel only part of the charge that they do of a hole in the perfect crystal (69% in r²SCAN, 67% in HSE06 and 72% in PBEsol). So some charge may have fallen towards that hole, or another final state may lie close by, and this shift is less sure. With the hole in the reference the far atoms feel only part of the charge that they do of a hole in the perfect crystal (66% in r²SCAN, 72% in HSE06 and 73% in PBEsol). So some charge may have fallen towards that hole, or another final state may lie close by, and this shift is less sure.", "r²SCAN": -0.75, "HSE06": -0.76, "PBEsol": -0.66}, {"member": "S_Si–Zn_Si(0)", "note": "The S has 3 Si at 2.34 Å and 1 Zn at 2.61 Å. With the hole in the reference the far atoms feel only part of the charge that they do of a hole in the perfect crystal (66% in r²SCAN, 72% in HSE06 and 60% in PBEsol). So some charge may have fallen towards that hole, or another final state may lie close by, and this shift is less sure.", "r²SCAN": 0.53, "HSE06": 0.58, "PBEsol": 0.45}], "agreement": {"margin": 0.1, "all methods": {"on_each_member's_sign": {"agree": 29, "disagree": 0, "too_close_to_tell": 3}, "on_each_pair's_order": {"agree": 439, "disagree": 0, "too_close_to_tell": 57}}, "HSE06 against r²SCAN": {"on_each_member's_sign": {"agree": 30, "disagree": 0, "too_close_to_tell": 2}, "on_each_pair's_order": {"agree": 443, "disagree": 0, "too_close_to_tell": 53}, "mean_difference": 0.0397, "mean_absolute_difference_as_percent_of_the_mean_size": 6.6, "mean_absolute_difference_in_changes_between_members_as_percent_of_their_mean_size": 3.8}, "PBEsol against r²SCAN": {"on_each_member's_sign": {"agree": 28, "disagree": 0, "too_close_to_tell": 3}, "on_each_pair's_order": {"agree": 415, "disagree": 0, "too_close_to_tell": 50}, "mean_difference": -0.0481, "mean_absolute_difference_as_percent_of_the_mean_size": 12.5, "mean_absolute_difference_in_changes_between_members_as_percent_of_their_mean_size": 11.5}}}]}